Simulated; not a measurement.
{"material": "Pm-3m TbMg(110) on R-3 TiNb₃O₆(10-11)", "family": "metals on semiconductors and insulators", "design": {"substrate": "TiNb3O6", "film": "TbMg", "fit": 1}, "method": "One abrupt interface between two stoichiometric slabs in vacuum, at 0 K, with the film strained to the substrate. Indices are on the axes of each space group's standard setting. Each crystal was relaxed beforehand in r²SCAN+rVV10 in VASP. The learned potential PET-MAD ranked its faces and endings, and with D3 chose the arrangement, and but for magnetic metals and some other magnets set the film's thinning and inner displacements and each slab's far face, which DFT holds as they are. r²SCAN+rVV10 in our DFT code (PAW, 480 eV, dipole correction) relaxed up to 6 Å on each side of the interface, and the same atoms of each slab alone, for up to three pairs of endings. The values are those of the pair with the highest work of separation less the cost of its two cuts, which is the potential's less what the bare slabs gain in DFT. Band edges are those of the unstrained bulk crystals in HSE06, plus any spin–orbit shift from r²SCAN in VASP, lined up by the atoms' potentials in each slab's middle, and followed to the interface along any field there.", "check_against_measurements": {"summary": "The barriers were compared with published measurements on 249 pairs, whatever face was measured and with a pair's two barriers related by its measured gap, and were 0.45 eV off for electrons and 0.53 for holes (root mean square), with the largest misses on wide gaps. Their differences between two substrates under one metal beat predicting none, though for electrons only narrowly without the gaps of over 5 eV, but those between two metals on one substrate didn't: they were 0.44 eV off against 0.38, though 70% of those measured at 0.2 eV or more had the right sign. The works were compared with those of 62 pairs, mostly from liquid drops on ceramics or glass and then raised by 28% (the median by which the solid metals' calculated surface energies exceed their liquids' measured surface tensions), and were 0.76 J/m² too high on average, most of all on nitrides, SiC and diamond, and their differences were worse than predicting none (1.04 against 0.54 J/m²). The dipole is unchecked. Where two metals' barriers were calculated to differ by 0.65 eV or more, the measured difference was typically a third of that, so a ranking of metals is the calculation's, and may not hold in real contacts. The 25 electron barriers that were calculated at 0.6 eV or less, with 1.5 eV or more for holes, were 0.5 eV too low on average. About a fifth of the library was added after this comparison: most of its magnets, ordered alloys and semimetals, every crystal of over 24 atoms, and those with Pr, Nd or a noble gas. Eleven electron barriers with those metals, seven of them Cr's, were then 0.77 eV off, or 0.43 without Cr on BN, which was 2.2 eV too low. Three more were stopped unfinished.", "properties": {"electron barrier": {"bar": "missed, with an error in a change of substrate of 0.63 eV, against a bar of 0.40 and 1.31 for predicting no change", "least_change_taken_as_resolved": "0.65 eV"}, "hole barrier": {"bar": "missed, with an error in a change of substrate of 0.80 eV, against a bar of 0.40 and 1.71 for predicting no change", "least_change_taken_as_resolved": "0.8 eV"}}, "failed": {"a barrier's change between two metals on one substrate": "an error of 0.44 eV, against a bar of 0.40 and 0.38 for predicting no change", "work of separation": "an error in a change of 1.04 J/m², against a bar of 0.45 and 0.54 for predicting no change"}}, "known_limit": "Against measurements of liquid metals on crystals with a gap, this method's works of separation did worse than predicting no change. They are those of ideal, clean faces, and can be many times the measured ones, above all on diamond, SiC and nitrides. Where our DFT code holds a lanthanide's 4f shell in the core, it uses pslibrary's PAW files with an added f projector. That projector was set by agreement with VASP, so a repeat in VASP isn't wholly independent.", "warnings": ["The 4f electrons of Tb are held in the core, as for a trivalent atom, by pslibrary's PAW files with an added f projector that was set by agreement with VASP.", "Nothing tests how far the two crystals would react in time, or whether this interface could be grown. Other faces, endings or oxygen contents can give very different values."], "caution": "Some of these results are doubtful; see the notes after them.", "substrate": {"formula": "TiNb3O6", "space_group": "R-3", "lattice_lengths_A": [7.904, 7.904, 14.392], "face": "(10-11)", "cells_in_the_ending": 1, "outer_planes_before_relaxing": "O, O at 0.5 Å, TiNbO at 0.9 Å, O₂ at 1.5 Å", "on_the_relaxed_bare_face": "each element's outermost atom lies at a depth of 0.0 Å for O, 0.8 Å for Nb and 1.2 Å for Ti", "hse06_gap_eV": 1.35, "r2scan_rvv10_gap_without_spin_orbit_coupling_eV": 0.72, "spin_orbit_coupling_included": true, "bare_ionisation_energy_eV": 4.94, "bare_electron_affinity_eV": 3.59}, "film": {"formula": "TbMg", "space_group": "Pm-3m", "lattice_lengths_A": [3.788, 3.788, 3.788], "face": "(110)", "cells_in_the_ending": 1, "outer_planes_before_relaxing": "TbMg, TbMg at 2.7 Å", "on_the_relaxed_bare_face": "each element's outermost atom lies at a depth of 0.0 Å for Mg and 0.1 Å for Tb", "note": "The lattice lengths are the unstrained crystal's, and the bare levels the strained film's.", "bare_work_function_eV": 3.59}, "fit": "2 cells of TbMg(110) on 1 of TiNb₃O₆(10-11), with [1-1-1] along [1-10-1], in 42.0 Å² and 100 atoms; the film is strained by +4.3% and −0.9% in the plane and −1.6% along its normal", "values": {"electron_barrier_eV": 0.39, "hole_barrier_eV": 0.96, "work_of_separation_J_per_m2": 2.2, "shortest_distance_across_A": 2.21, "interface_dipole_eV": -0.39}, "standard_errors": {"electron_barrier_eV": 0.2, "hole_barrier_eV": 0.2, "interface_dipole_eV": 0.2}, "definitions": {"electron_barrier_eV": "The substrate's conduction edge less the Fermi level.", "hole_barrier_eV": "The Fermi level less the substrate's valence edge.", "work_of_separation_J_per_m2": "The energy to part the interface into two relaxed slabs, with the film still strained.", "shortest_distance_across_A": "The shortest distance between an atom of the substrate and one of the film.", "interface_dipole_eV": "How far joining raises the film's levels against the substrate's, from where a common vacuum level puts them.", "standard_errors": "Rough allowances for tied endings, a field in a slab, charge in r²SCAN's bands or a semimetal's gap on the k-mesh. They aren't statistical, and leave out the method's own error."}, "search": ["the learned potential PET-MAD, with D3's dispersion, relaxed 32 placings, and has a work of separation of 2.29 J/m² for this one", "TiNb₃O₆ ends, before relaxing and in one cell of its face, in O, O at 0.5 Å, TiNbO at 0.9 Å, O₂ at 1.5 Å", "TbMg ends, before relaxing and in one cell of its face, in TbMg, TbMg at 2.7 Å", "the potential has no spin, and was given Y in place of Tb"], "other_endings": [], "bonding": "shortest distance across 2.21 Å (Mg–O, the film's atom first); contacts within 1.17 times their covalent radii and 0.7 Å of both atoms' shortest: Mg–O 4.8 per nm² at 2.21–2.37 Å, Tb–O 11.9 per nm² at 2.31–2.43 Å, Mg–Nb 2.4 per nm² at 2.79 Å, Mg–Ti 2.4 per nm² at 3.28 Å", "structure": {"cell_A": [[6.621, 0.0, 0.0], [1.904, 6.342, 0.0], [0.0, 0.0, 50.4]], "symbols": "O O Nb Ti O O O Nb Nb O O Nb Nb O O O Ti Nb O O O O Nb Ti O O O Nb Nb O O Nb Nb O O O Ti Nb O O O O Nb Ti O O O Nb Nb O O Nb Nb O O O Ti Nb O O O O Nb Ti O O O Nb Nb O O Nb Nb O O O Ti Nb O O Tb Mg Tb Mg Tb Mg Tb Mg Tb Mg Tb Mg Tb Mg Tb Mg Tb Mg Tb Mg", "substrate_atoms": 80, "positions_from_the_learned_potential_A": [[1.63, 0.92, 7.41], [4.37, 2.26, 7.86], [2.3, 2.57, 8.17], [5.23, 3.79, 8.61], [7.02, 3.34, 8.41], [3.22, 4.38, 8.78], [5.48, 5.67, 8.88], [1.66, 0.12, 9.18], [4.21, 1.13, 9.64], [6.37, 0.59, 9.78], [5.06, 3.03, 10.33], [7.21, 2.46, 10.37], [3.05, 3.52, 10.76], [7.78, 4.29, 11.08], [3.46, 5.62, 11.25], [4.44, 0.36, 11.57], [8.09, 6.03, 11.71], [2.52, 1.01, 11.82], [0.47, 1.51, 12.2], [3.21, 2.82, 12.67], [8.21, 5.67, 13.54], [2.44, 0.65, 14.01], [0.38, 1.14, 14.37], [3.35, 2.49, 14.51], [5.1, 1.82, 14.59], [1.32, 2.89, 14.95], [3.63, 4.23, 15.14], [1.69, 5.0, 15.46], [4.24, 6.04, 15.85], [6.37, 5.48, 15.98], [3.15, 1.6, 16.41], [5.28, 1.04, 16.54], [1.2, 2.08, 16.92], [5.89, 2.85, 17.25], [1.57, 4.19, 17.44], [4.42, 5.26, 17.8], [6.17, 4.59, 17.88], [2.51, 5.94, 18.02], [5.18, 0.09, 18.37], [1.31, 1.41, 18.85], [6.31, 4.26, 19.72], [2.44, 5.58, 20.2], [7.0, 6.07, 20.55], [1.44, 1.07, 20.69], [3.19, 0.41, 20.77], [6.04, 1.48, 21.13], [1.72, 2.82, 21.32], [6.41, 3.59, 21.65], [2.33, 4.62, 22.03], [4.46, 4.07, 22.16], [1.25, 0.18, 22.59], [5.28, 5.96, 22.72], [5.92, 0.66, 23.11], [3.99, 1.43, 23.43], [6.29, 2.77, 23.62], [2.52, 3.84, 23.98], [4.27, 3.18, 24.06], [7.23, 4.52, 24.2], [5.18, 5.01, 24.56], [7.93, 6.33, 25.03], [4.4, 2.84, 25.9], [7.13, 4.17, 26.39], [5.08, 4.65, 26.71], [8.04, 6.0, 26.85], [3.17, 5.33, 26.94], [4.12, 0.07, 27.31], [6.43, 1.38, 27.54], [4.5, 2.17, 27.81], [7.02, 3.23, 28.18], [2.51, 2.68, 28.2], [7.85, 5.09, 28.85], [3.35, 4.55, 28.88], [5.88, 5.58, 29.24], [2.03, 0.04, 29.61], [4.37, 1.29, 30.02], [7.25, 2.55, 30.27], [2.37, 1.83, 29.98], [5.29, 3.11, 30.37], [3.2, 3.67, 30.88], [5.93, 4.95, 31.33], [3.66, 0.85, 42.89], [4.61, 4.02, 42.99], [5.79, 2.43, 40.39], [2.49, 2.44, 40.34], [3.66, 0.85, 37.73], [4.62, 4.02, 37.73], [5.81, 2.37, 35.07], [2.5, 2.48, 34.91], [4.01, 0.68, 32.33], [4.45, 4.2, 32.75], [1.3, 4.02, 42.89], [0.35, 0.85, 42.99], [3.43, 5.61, 40.39], [6.75, 5.61, 40.34], [1.31, 4.02, 37.73], [0.35, 0.85, 37.73], [3.38, 5.67, 35.21], [6.7, 5.5, 35.11], [1.28, 3.99, 32.07], [0.73, 0.85, 32.54]], "relaxed_positions_A": [[1.63, 0.92, 7.41], [4.37, 2.26, 7.86], [2.3, 2.57, 8.17], [5.23, 3.79, 8.61], [7.02, 3.34, 8.41], [3.22, 4.38, 8.78], [5.48, 5.67, 8.88], [1.66, 0.12, 9.18], [4.21, 1.13, 9.64], [6.37, 0.59, 9.78], [5.06, 3.03, 10.33], [7.21, 2.46, 10.37], [3.05, 3.52, 10.76], [7.78, 4.29, 11.08], [3.46, 5.62, 11.25], [4.44, 0.36, 11.57], [8.09, 6.03, 11.71], [2.52, 1.01, 11.82], [0.47, 1.51, 12.2], [3.21, 2.82, 12.67], [8.21, 5.67, 13.54], [2.44, 0.65, 14.01], [0.38, 1.14, 14.37], [3.35, 2.49, 14.51], [5.1, 1.82, 14.59], [1.32, 2.89, 14.95], [3.63, 4.23, 15.14], [1.69, 5.0, 15.46], [4.24, 6.04, 15.85], [6.37, 5.48, 15.98], [3.15, 1.6, 16.41], [5.28, 1.04, 16.54], [1.2, 2.08, 16.92], [5.89, 2.85, 17.25], [1.57, 4.19, 17.44], [4.42, 5.26, 17.8], [6.17, 4.59, 17.88], [2.51, 5.94, 18.02], [5.18, 0.09, 18.37], [1.31, 1.41, 18.85], [6.31, 4.26, 19.72], [2.44, 5.58, 20.2], [7.0, 6.07, 20.55], [1.44, 1.07, 20.69], [3.19, 0.41, 20.77], [6.04, 1.48, 21.13], [1.72, 2.82, 21.32], [6.41, 3.59, 21.65], [2.33, 4.62, 22.03], [4.46, 4.07, 22.16], [1.25, 0.18, 22.59], [5.28, 5.96, 22.72], [5.92, 0.66, 23.11], [3.99, 1.43, 23.43], [6.29, 2.77, 23.62], [2.52, 3.84, 23.98], [4.27, 3.18, 24.06], [7.23, 4.52, 24.2], [5.18, 5.01, 24.56], [7.93, 6.33, 25.03], [4.4, 2.84, 25.9], [7.13, 4.17, 26.39], [5.08, 4.65, 26.72], [8.06, 6.01, 26.85], [3.17, 5.34, 26.94], [4.11, 0.07, 27.31], [6.42, 1.39, 27.53], [4.49, 2.17, 27.83], [7.01, 3.24, 28.19], [2.5, 2.68, 28.19], [7.84, 5.1, 28.82], [3.35, 4.51, 28.88], [5.88, 5.57, 29.24], [2.02, 0.01, 29.58], [4.37, 1.3, 29.99], [7.25, 2.59, 30.27], [2.32, 1.78, 29.96], [5.27, 3.13, 30.36], [3.23, 3.69, 30.86], [5.95, 4.96, 31.28], [3.66, 0.89, 42.91], [4.62, 4.06, 43.02], [5.8, 2.47, 40.42], [2.49, 2.48, 40.37], [3.67, 0.89, 37.76], [4.62, 4.06, 37.76], [5.78, 2.47, 35.12], [2.48, 2.49, 34.96], [3.98, 0.73, 32.32], [4.49, 4.26, 32.78], [1.31, 4.06, 42.91], [0.36, 0.89, 43.02], [3.44, 5.65, 40.42], [6.76, 5.65, 40.37], [1.31, 4.06, 37.76], [0.36, 0.89, 37.76], [3.4, 5.67, 35.25], [6.73, 5.58, 35.08], [1.32, 3.98, 32.12], [0.68, 0.86, 32.65]], "largest_force_eV_per_A": 0.049}, "notes_on_the_results": {"warnings": ["The Fermi level has reached r²SCAN's own conduction band, whose carriers hold it back, so the barriers are less sure. The edges are read just behind the relaxed atoms."]}, "run_times": ["structure search with the learned potential PET-MAD and D3 (100 atoms): 140 s on 16 vCPUs (Intel Xeon).", "r²SCAN+rVV10 potentials and edges of a bulk crystal in our DFT code (20 atoms): 7 s on 16 vCPUs (AMD EPYC).", "HSE06 band edges of a bulk crystal in our DFT code (20 atoms): 40 s on 60 vCPUs (AMD EPYC).", "r²SCAN+rVV10 relaxation of a slab in our DFT code, 3 runs (20 to 100 atoms): 29 to 550 s each on 16 vCPUs (AMD EPYC, Intel Xeon).", "r²SCAN+rVV10 single point of a slab in our DFT code, 3 runs (20 to 100 atoms): 44 to 714 s each on 16 vCPUs (AMD EPYC, Intel Xeon)."]}